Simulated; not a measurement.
{"material": "Fm-3m LaH₂(110) on F-43m YPtSb(110)", "family": "metals on semiconductors and insulators", "design": {"substrate": "YPtSb", "film": "LaH2", "fit": 1}, "method": "One abrupt interface between two stoichiometric slabs in vacuum, at 0 K, with the film strained to the substrate. Indices are on the axes of each space group's standard setting. Each crystal was relaxed beforehand in r²SCAN+rVV10 in VASP. The learned potential PET-MAD ranked its faces and endings, and with D3 chose the arrangement, and but for magnetic metals and some other magnets set the film's thinning and inner displacements and each slab's far face, which DFT holds as they are. r²SCAN+rVV10 in our DFT code (PAW, 480 eV, dipole correction) relaxed up to 6 Å on each side of the interface, and the same atoms of each slab alone, for up to three pairs of endings. The values are those of the pair with the highest work of separation less the cost of its two cuts, which is the potential's less what the bare slabs gain in DFT. Band edges are those of the unstrained bulk crystals in HSE06, plus any spin–orbit shift from r²SCAN in VASP, lined up by the atoms' potentials in each slab's middle, and followed to the interface along any field there.", "check_against_measurements": {"summary": "The barriers were compared with published measurements on 249 pairs, whatever face was measured and with a pair's two barriers related by its measured gap, and were 0.45 eV off for electrons and 0.53 for holes (root mean square), with the largest misses on wide gaps. Their differences between two substrates under one metal beat predicting none, though for electrons only narrowly without the gaps of over 5 eV, but those between two metals on one substrate didn't: they were 0.44 eV off against 0.38, though 70% of those measured at 0.2 eV or more had the right sign. The works were compared with those of 62 pairs, mostly from liquid drops on ceramics or glass and then raised by 28% (the median by which the solid metals' calculated surface energies exceed their liquids' measured surface tensions), and were 0.76 J/m² too high on average, most of all on nitrides, SiC and diamond, and their differences were worse than predicting none (1.04 against 0.54 J/m²). The dipole is unchecked. Where two metals' barriers were calculated to differ by 0.65 eV or more, the measured difference was typically a third of that, so a ranking of metals is the calculation's, and may not hold in real contacts. The 25 electron barriers that were calculated at 0.6 eV or less, with 1.5 eV or more for holes, were 0.5 eV too low on average. About a fifth of the library was added after this comparison: most of its magnets, ordered alloys and semimetals, every crystal of over 24 atoms, and those with Pr, Nd or a noble gas. Eleven electron barriers with those metals, seven of them Cr's, were then 0.77 eV off, or 0.43 without Cr on BN, which was 2.2 eV too low. Three more were stopped unfinished.", "properties": {"electron barrier": {"bar": "missed, with an error in a change of substrate of 0.63 eV, against a bar of 0.40 and 1.31 for predicting no change", "least_change_taken_as_resolved": "0.65 eV"}, "hole barrier": {"bar": "missed, with an error in a change of substrate of 0.80 eV, against a bar of 0.40 and 1.71 for predicting no change", "least_change_taken_as_resolved": "0.8 eV"}}, "failed": {"a barrier's change between two metals on one substrate": "an error of 0.44 eV, against a bar of 0.40 and 0.38 for predicting no change", "work of separation": "an error in a change of 1.04 J/m², against a bar of 0.45 and 0.54 for predicting no change"}}, "known_limit": "Against measurements of liquid metals on crystals with a gap, this method's works of separation did worse than predicting no change. They are those of ideal, clean faces, and can be many times the measured ones, above all on diamond, SiC and nitrides. Our DFT code often warns that a k-mesh, which is shifted off Γ, lacks the crystal's symmetry. For 107 bulk crystals with that warning, the HSE06 gaps were within 0.1 eV of VASP's. Its effect on the slabs is untested.", "warnings": ["Nothing tests how far the two crystals would react in time, or whether this interface could be grown. Other faces, endings or oxygen contents can give very different values."], "caution": "Some of these results are doubtful; see the notes after them.", "substrate": {"formula": "YPtSb", "space_group": "F-43m", "lattice_lengths_A": [6.566, 6.566, 6.566], "face": "(110)", "cells_in_the_ending": 1, "outer_planes_before_relaxing": "YPtSb, YPtSb at 2.3 Å", "on_the_relaxed_bare_face": "each element's outermost atom lies at a depth of 0.0 Å for Sb, 0.1 Å for Y and 0.3 Å for Pt", "hse06_gap_eV": 0.64, "r2scan_rvv10_gap_without_spin_orbit_coupling_eV": 0.53, "spin_orbit_coupling_included": true, "bare_ionisation_energy_eV": 3.63, "bare_electron_affinity_eV": 2.99}, "film": {"formula": "LaH2", "space_group": "Fm-3m", "lattice_lengths_A": [5.651, 5.651, 5.651], "face": "(110)", "cells_in_the_ending": 1, "outer_planes_before_relaxing": "LaH₂, LaH₂ at 2.0 Å", "on_the_relaxed_bare_face": "each element's outermost atom lies at a depth of 0.0 Å for H and 0.2 Å for La", "note": "The lattice lengths are the unstrained crystal's, and the bare levels the strained film's.", "bare_work_function_eV": 1.76}, "fit": "4 cells of LaH₂(110) on 3 of YPtSb(110), with [1-10] along [1-1-2], in 91.4 Å² and 162 atoms; the film is strained by +0.6% and +0.6% in the plane and −0.1% along its normal", "values": {"electron_barrier_eV": 0.73, "hole_barrier_eV": -0.08, "work_of_separation_J_per_m2": 1.36, "shortest_distance_across_A": 2.3, "interface_dipole_eV": -1.96}, "standard_errors": {"electron_barrier_eV": 0.08, "hole_barrier_eV": 0.08, "interface_dipole_eV": 0.08}, "definitions": {"electron_barrier_eV": "The substrate's conduction edge less the Fermi level.", "hole_barrier_eV": "The Fermi level less the substrate's valence edge.", "work_of_separation_J_per_m2": "The energy to part the interface into two relaxed slabs, with the film still strained.", "shortest_distance_across_A": "The shortest distance between an atom of the substrate and one of the film.", "interface_dipole_eV": "How far joining raises the film's levels against the substrate's, from where a common vacuum level puts them.", "standard_errors": "Rough allowances for tied endings, a field in a slab, charge in r²SCAN's bands or a semimetal's gap on the k-mesh. They aren't statistical, and leave out the method's own error."}, "search": ["the learned potential PET-MAD, with D3's dispersion, relaxed 32 placings, and has a work of separation of 1.56 J/m² for this one", "YPtSb ends, before relaxing and in one cell of its face, in YPtSb, YPtSb at 2.3 Å", "LaH₂ ends, before relaxing and in one cell of its face, in LaH₂, LaH₂ at 2.0 Å"], "other_endings": [], "bonding": "shortest distance across 2.30 Å (H–Y, the film's atom first); contacts within 1.17 times their covalent radii and 0.7 Å of both atoms' shortest: H–Y 2.2 per nm² at 2.30–2.31 Å, La–Pt 6.6 per nm² at 2.84–3.45 Å, La–Sb 5.5 per nm² at 3.12–3.68 Å, La–Y 1.1 per nm² at 3.46 Å", "structure": {"cell_A": [[4.643, 6.566, 0.0], [-9.285, 6.566, 0.0], [0.0, 0.0, 48.0]], "symbols": "Y Pt Sb Y Pt Sb Y Pt Sb Y Pt Sb Y Pt Sb Y Pt Sb Y Pt Sb Y Pt Sb Y Pt Sb Y Pt Sb Y Pt Sb Y Pt Sb Y Pt Sb Y Pt Sb Y Pt Sb Y Pt Sb Y Pt Sb Y Pt Sb Y Pt Sb Y Pt Sb Y Pt Sb Y Pt Sb Y Pt Sb Y Pt Sb Y Pt Sb Y Pt Sb Y Pt Sb Y Pt Sb Y Pt Sb Y Pt Sb La H H La H H La H H La H H La H H La H H La H H La H H La H H La H H La H H La H H La H H La H H La H H La H H La H H La H H La H H La H H La H H La H H La H H La H H", "substrate_atoms": 90, "positions_from_the_learned_potential_A": [[-2.32, 9.84, 7.45], [-4.64, 11.52, 7.64], [-2.32, 6.56, 7.35], [-4.64, 6.59, 9.77], [-2.32, 8.24, 9.75], [-4.64, 9.83, 9.78], [-2.32, 9.85, 12.09], [-4.64, 11.49, 12.09], [-2.32, 6.57, 12.09], [-4.64, 13.13, 14.41], [-2.32, 8.21, 14.41], [-4.64, 9.85, 14.41], [-2.32, 9.85, 16.73], [-4.64, 11.49, 16.73], [-2.32, 6.57, 16.73], [-4.64, 6.57, 19.05], [-2.32, 8.21, 19.05], [-4.64, 9.85, 19.05], [-2.32, 9.85, 21.37], [-4.64, 11.49, 21.37], [-6.96, 6.57, 21.37], [-4.64, 6.57, 23.7], [-2.32, 8.21, 23.7], [-4.64, 9.85, 23.7], [-2.33, 9.91, 25.93], [-4.68, 11.53, 26.02], [-2.3, 6.52, 25.96], [-4.76, 6.83, 27.96], [-2.33, 8.3, 28.1], [-4.74, 9.92, 28.39], [-6.96, 9.84, 7.45], [0.0, 4.96, 7.64], [-6.96, 6.56, 7.35], [0.0, 0.02, 9.77], [-6.97, 8.24, 9.75], [-0.0, 3.27, 9.78], [2.32, 3.28, 12.09], [0.0, 4.92, 12.09], [-6.96, 6.57, 12.09], [-0.0, 6.57, 14.41], [-6.96, 8.21, 14.41], [0.0, 3.28, 14.41], [-6.96, 9.85, 16.73], [-0.0, 4.92, 16.73], [-6.96, 6.57, 16.73], [0.0, 0.0, 19.05], [-6.96, 8.21, 19.05], [0.0, 3.28, 19.05], [-6.96, 9.85, 21.37], [-0.0, 4.92, 21.37], [2.32, 6.57, 21.37], [0.0, 0.0, 23.7], [-6.96, 8.21, 23.7], [-0.0, 3.28, 23.7], [-6.96, 9.77, 26.12], [-0.01, 4.92, 26.02], [-6.97, 6.54, 25.89], [-8.85, 6.49, 28.4], [-6.42, 7.98, 30.0], [0.06, 3.43, 28.34], [-2.32, 3.27, 7.45], [-4.64, 4.96, 7.64], [2.32, 6.56, 7.35], [0.0, 6.59, 9.77], [-2.32, 1.68, 9.75], [-0.0, 9.83, 9.78], [-2.32, 3.28, 12.09], [-4.64, 4.92, 12.09], [2.32, 6.57, 12.09], [-4.64, 6.57, 14.41], [2.32, 8.21, 14.41], [-0.0, 9.85, 14.41], [-2.32, 3.28, 16.73], [-4.64, 4.92, 16.73], [2.32, 6.57, 16.73], [-0.0, 6.57, 19.05], [-2.32, 1.64, 19.05], [-0.0, 9.85, 19.05], [-2.32, 3.28, 21.37], [-4.64, 4.92, 21.37], [-2.32, 6.57, 21.37], [-0.0, 6.57, 23.7], [2.32, 8.21, 23.7], [-4.64, 3.28, 23.7], [-2.31, 3.14, 26.18], [-4.56, 4.87, 25.96], [2.33, 6.54, 26.07], [-0.02, 6.71, 28.33], [2.58, 7.81, 28.8], [-4.69, 3.4, 28.43], [0.86, 8.5, 40.42], [0.77, 6.1, 40.65], [-1.37, 7.62, 40.65], [-2.62, 8.5, 38.69], [-0.33, 9.34, 38.64], [2.05, 7.66, 38.64], [0.86, 8.5, 36.65], [0.87, 6.03, 36.65], [-1.47, 7.69, 36.65], [-2.61, 8.46, 34.63], [-0.25, 9.28, 34.57], [1.92, 7.74, 34.61], [0.9, 8.43, 32.42], [0.9, 6.08, 32.71], [-1.37, 7.6, 32.65], [-2.72, 8.6, 30.84], [-0.96, 9.76, 32.02], [3.33, 6.93, 32.75], [-3.78, 11.79, 40.42], [-3.87, 9.38, 40.65], [-6.02, 10.9, 40.65], [2.02, 5.22, 38.69], [-4.97, 12.62, 38.64], [-2.59, 10.94, 38.64], [-3.78, 11.78, 36.65], [-3.77, 9.32, 36.65], [-6.11, 10.97, 36.65], [2.02, 5.28, 34.63], [-4.97, 12.62, 34.78], [-2.58, 10.92, 34.69], [-3.9, 11.87, 32.73], [-3.86, 9.49, 32.82], [-6.13, 10.92, 32.61], [2.22, 5.04, 30.45], [-4.84, 12.58, 30.6], [-2.64, 10.98, 30.98], [-1.46, 5.22, 40.42], [-1.55, 2.82, 40.65], [-3.69, 4.34, 40.65], [-4.94, 5.22, 38.69], [-2.65, 6.06, 38.64], [-0.27, 4.38, 38.64], [-1.46, 5.22, 36.65], [-1.45, 2.75, 36.65], [-3.79, 4.41, 36.65], [-4.88, 5.22, 34.69], [-2.53, 6.0, 34.58], [-0.3, 4.41, 34.6], [-1.32, 5.24, 32.41], [-1.54, 2.85, 32.73], [-3.62, 4.36, 32.7], [-5.11, 5.32, 31.04], [-2.8, 6.11, 30.7], [0.04, 6.39, 30.62], [-6.1, 8.5, 40.42], [-6.19, 6.1, 40.65], [-8.34, 7.62, 40.65], [-0.3, 1.93, 38.69], [-7.29, 9.34, 38.64], [-4.92, 7.66, 38.64], [-6.1, 8.5, 36.65], [-6.09, 6.03, 36.65], [-8.43, 7.69, 36.65], [-0.38, 1.92, 34.7], [1.95, 2.82, 34.7], [-4.92, 7.66, 34.77], [-6.08, 8.48, 32.77], [-6.29, 6.05, 32.97], [-8.3, 7.67, 32.96], [-0.21, 1.85, 31.01], [0.61, 3.92, 31.87], [-4.07, 7.09, 32.59]], "relaxed_positions_A": [[-2.32, 9.84, 7.45], [-4.64, 11.52, 7.64], [-2.32, 6.56, 7.35], [-4.64, 6.59, 9.77], [-2.32, 8.24, 9.75], [-4.64, 9.83, 9.78], [-2.32, 9.85, 12.09], [-4.64, 11.49, 12.09], [-2.32, 6.57, 12.09], [-4.64, 13.13, 14.41], [-2.32, 8.21, 14.41], [-4.64, 9.85, 14.41], [-2.32, 9.85, 16.73], [-4.64, 11.49, 16.73], [-2.32, 6.57, 16.73], [-4.64, 6.57, 19.05], [-2.32, 8.21, 19.05], [-4.64, 9.85, 19.05], [-2.32, 9.85, 21.37], [-4.64, 11.49, 21.37], [-6.96, 6.57, 21.37], [-4.64, 6.57, 23.7], [-2.32, 8.21, 23.7], [-4.64, 9.85, 23.7], [-2.34, 9.86, 25.98], [-4.68, 11.5, 25.97], [-2.32, 6.49, 25.97], [-4.85, 6.77, 28.02], [-2.4, 8.19, 28.13], [-4.74, 9.88, 28.45], [-6.96, 9.84, 7.45], [0.0, 4.96, 7.64], [-6.96, 6.56, 7.35], [0.0, 0.02, 9.77], [-6.97, 8.24, 9.75], [-0.0, 3.27, 9.78], [2.32, 3.28, 12.09], [0.0, 4.92, 12.09], [-6.96, 6.57, 12.09], [0.0, 6.57, 14.41], [-6.96, 8.21, 14.41], [0.0, 3.28, 14.41], [-6.96, 9.85, 16.73], [0.0, 4.92, 16.73], [-6.96, 6.57, 16.73], [0.0, 0.0, 19.05], [-6.96, 8.21, 19.05], [0.0, 3.28, 19.05], [-6.96, 9.85, 21.37], [0.0, 4.92, 21.37], [2.32, 6.57, 21.37], [0.0, 0.0, 23.7], [-6.96, 8.21, 23.7], [0.0, 3.28, 23.7], [-6.95, 9.75, 26.14], [-0.02, 4.92, 25.99], [-6.99, 6.52, 25.89], [-8.92, 6.48, 28.4], [-6.58, 8.08, 29.95], [0.11, 3.39, 28.32], [-2.32, 3.27, 7.45], [-4.64, 4.96, 7.64], [2.32, 6.56, 7.35], [0.0, 6.59, 9.77], [-2.32, 1.68, 9.75], [-0.0, 9.83, 9.78], [-2.32, 3.28, 12.09], [-4.64, 4.92, 12.09], [2.32, 6.57, 12.09], [-4.64, 6.57, 14.41], [2.32, 8.21, 14.41], [0.0, 9.85, 14.41], [-2.32, 3.28, 16.73], [-4.64, 4.92, 16.73], [2.32, 6.57, 16.73], [0.0, 6.57, 19.05], [-2.32, 1.64, 19.05], [0.0, 9.85, 19.05], [-2.32, 3.28, 21.37], [-4.64, 4.92, 21.37], [-2.32, 6.57, 21.37], [0.0, 6.57, 23.7], [2.32, 8.21, 23.7], [-4.64, 3.28, 23.7], [-2.32, 3.14, 26.17], [-4.58, 4.87, 25.94], [2.32, 6.53, 26.09], [-0.05, 6.65, 28.38], [2.53, 7.81, 28.74], [-4.72, 3.4, 28.37], [0.89, 8.52, 40.5], [0.8, 6.12, 40.73], [-1.35, 7.64, 40.73], [-2.59, 8.52, 38.77], [-0.3, 9.36, 38.72], [2.07, 7.68, 38.72], [0.89, 8.52, 36.73], [0.9, 6.05, 36.73], [-1.44, 7.71, 36.73], [-2.59, 8.51, 34.75], [-0.23, 9.32, 34.69], [2.04, 7.71, 34.79], [0.97, 8.44, 32.72], [0.97, 6.04, 32.76], [-1.33, 7.67, 32.79], [-2.57, 8.61, 30.93], [-0.49, 9.51, 31.31], [3.13, 6.95, 32.53], [-3.76, 11.8, 40.5], [-3.85, 9.4, 40.73], [-5.99, 10.92, 40.73], [2.05, 5.23, 38.77], [-4.94, 12.64, 38.72], [-2.57, 10.96, 38.72], [-3.75, 11.8, 36.73], [-3.75, 9.33, 36.73], [-6.09, 10.99, 36.73], [2.06, 5.26, 34.77], [-4.93, 12.63, 34.81], [-2.59, 10.97, 34.74], [-3.79, 11.83, 32.79], [-3.89, 9.46, 32.82], [-6.08, 10.92, 32.67], [2.21, 5.16, 30.62], [-4.8, 12.62, 30.61], [-2.47, 10.92, 31.13], [-1.44, 5.24, 40.5], [-1.53, 2.84, 40.73], [-3.67, 4.35, 40.73], [-4.92, 5.23, 38.77], [-2.62, 6.07, 38.72], [-0.25, 4.4, 38.72], [-1.43, 5.24, 36.73], [-1.42, 2.77, 36.73], [-3.76, 4.42, 36.73], [-4.89, 5.23, 34.79], [-2.54, 6.03, 34.71], [-0.26, 4.41, 34.74], [-1.27, 5.27, 32.66], [-1.47, 2.86, 32.83], [-3.59, 4.34, 32.84], [-4.97, 5.25, 31.12], [-2.69, 6.1, 30.94], [0.0, 6.33, 30.65], [-6.08, 8.52, 40.5], [-6.17, 6.12, 40.73], [-8.31, 7.64, 40.73], [-0.27, 1.95, 38.77], [-7.27, 9.36, 38.72], [-4.89, 7.68, 38.72], [-6.07, 8.52, 36.73], [-6.07, 6.05, 36.73], [-8.41, 7.71, 36.73], [-0.3, 1.93, 34.84], [2.01, 2.81, 34.76], [-4.9, 7.69, 34.83], [-6.09, 8.46, 32.81], [-6.22, 6.06, 32.97], [-8.35, 7.67, 32.96], [-0.24, 1.87, 31.02], [0.65, 3.88, 31.99], [-4.05, 7.09, 32.62]], "largest_force_eV_per_A": 0.07}, "notes_on_the_results": {"warnings": ["A negative barrier's size isn't reliable, since the edges were corrected after the charge had settled, and the k-mesh misses the band's extremum. It means that there is little or no barrier, and that the other is about the gap.", "The joined cell has rearranged, moving an atom of Pt in YPtSb by 1.7 Å and an atom of H in LaH₂ by 2.2 Å, and another search could end elsewhere."]}, "run_times": ["structure search with the learned potential PET-MAD and D3 (162 atoms): 369 s on 16 vCPUs (AMD EPYC).", "r²SCAN+rVV10 potentials and edges of a bulk crystal in our DFT code (3 atoms): 6 s on 16 vCPUs (AMD EPYC).", "HSE06 band edges of a bulk crystal in our DFT code (3 atoms): 9 s on 16 vCPUs (AMD EPYC).", "r²SCAN+rVV10 relaxation of a slab in our DFT code, 3 runs (72 to 162 atoms): 25 to 870 s each on 16 vCPUs (AMD EPYC, Intel Xeon).", "r²SCAN+rVV10 single point of a slab in our DFT code, 3 runs (72 to 162 atoms): 42 to 592 s each on 16 vCPUs (AMD EPYC, Intel Xeon)."]}